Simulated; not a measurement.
{"title": "Ar dissolved in TiSi, between its sites and at its vacancies", "series": ["Ar in silicides, at vacancies", "Ar in silicides, between the sites", "Light impurities in TiSi, at Si vacancies", "Light impurities in TiSi, at Ti vacancies", "Light impurities in TiSi, between the sites"], "method": "Plane-wave PAW DFT in VASP 6.6.1, in a neutral periodic cell of the ideal crystal, of fixed size, with no spin–orbit coupling. The supercells have no spin, though PBEsol tested the guest's main structures for a moment. The learned potentials PET-MAD-S 1.6 and PET-OMat-S 1.0 proposed structures and shaped the optimiser's steps, and give none of the values. r²SCAN relaxed them with quicker settings: a coarse 2×2×2 k-mesh, a smearing of 0.2 eV, a cutoff of 400 eV, and softer PAW datasets, some with fewer semicore shells. Those also gave the guest's force constants, by central differences with the host held still. Its final energies are single points at 500 eV, with the recommended or harder datasets, on a 5×5×5 mesh in the coarse mesh's density (Harris's energy), extrapolated from a smearing of 0.1 eV to none. For those each structure was given any symmetry that it had within 0.1 Å, and stretched to those datasets' lattice, which was relaxed at 800 eV. r²SCAN+rVV10, PBEsol and RPBE gave single points at those structures on the coarse mesh, stretched to each one's own lattice (for r²SCAN+rVV10 only to first order, by the pressure), and take r²SCAN's correction for the mesh and its force constants. Each relaxed its own gases and elements.", "search": "Each potential relaxed the guest from starts all over the crystal and within 2.8 Å of each vacancy, and shook the lowest forms. Forms with a neighbour of another element in the vacancy, and the guest at that neighbour's site, were also sought. r²SCAN screened the unlike low ones by single points, and relaxed the likeliest. A lower form can be missed, and the guest meets no other defect or guest. Twenty random cases were searched again, harder and from another seed but with the same potentials. They gave no lower interstitial, and one trap that was 0.04 eV lower. ", "definitions": "A solution energy is that of putting one guest atom in the crystal, in the lowest form found, and is positive where that costs energy. It's static unless it has the zero-point energies, of the guest and the gas alone. At a vacancy the guest may take the empty site or lie beside it, and the removed atom joins its own pure element (diamond-cubic Si; hexagonal close-packed Ti), so those energies are lower in a crystal that is poor in that element, and the sites are not for one equilibrium. A binding energy is that gained when an interstitial guest meets a vacancy that is already there. A solubility is the guests per host atom in equilibrium with 1 bar of each named gas, for an ideal gas and guests that don't meet. Above about −2 it only says how far the guest's activity must fall for the solution to be dilute, and any compound that the guest forms with the host would cap it. Values at a temperature count the guest's own harmonic vibrations and its equivalent places, but not the host's vibrations, expansion, melting or changes of phase, which can be worth a decade or two. A relaxation volume is the defect's swelling of the crystal at a fixed shape: the rise in the cell's pressure times its volume, over the bulk modulus for an even scaling of the perfect crystal. A free crystal's can differ much where the crystal is anisotropic or its atoms shift under pressure, and a small one even in sign. The strain energy is roughly what the even swelling would release, and hasn't been taken off.", "known_errors": "We found no sound measurement for this sort of guest and host, so these values are unchecked. In tests, a still finer mesh moved solution and binding energies by up to 0.07 eV (6%) in eight cases, harder datasets at 600 eV by up to 0.04 eV (1%) in six, and a self-consistent density moved five solution energies by up to 0.03 eV (1%). Seventeen metals' vacancies were within 3% of a second program's. The fine mesh's own correction can be 0.6 eV (20 to 60%), so the other methods, which borrow it, aren't wholly independent. The cell's size wasn't tested. Relaxation volumes come from the coarse mesh, and were up to 12% off for five interstitials, and probably about 20% for copper's vacancy, though one doubtful test gave 50%.", "doubts": ["Some of these results are doubtful; see the notes after them."], "host": {"name": "TiSi", "structure": "FeB type", "space_group": "Pnma (62)", "r²SCAN lattice constants, Å": [6.513, 3.634, 4.994], "r²SCAN bulk modulus, under a uniform stretch with no relaxation, GPa": 155, "supercell": "96 sites, about 12 Å or more from their images", "formation energy, eV per atom": {"r²SCAN": -0.8, "r²SCAN+rVV10": -0.82, "PBEsol": -0.85, "RPBE": -0.74}, "r²SCAN mean Bader charges, e": {"Ti": 1.23, "Si": -1.23}}, "forms": {"as an interstitial": {"solution energy, eV": {"from Ar gas": {"static": {"r²SCAN": 10.34, "r²SCAN+rVV10": 10.24, "PBEsol": 9.81, "RPBE": 10.21}, "with zero-point energies": {"r²SCAN": 10.4, "r²SCAN+rVV10": 10.29, "PBEsol": 9.86, "RPBE": 10.26}}}, "agreement": "r²SCAN, r²SCAN+rVV10, PBEsol and RPBE put the static solution energy from Ar gas from 9.81 to 10.34 eV, a spread of 5% of r²SCAN's value.", "log₁₀ of the solubility in this form": {"under Ar": {"100 °C": {"r²SCAN": -147.4, "r²SCAN+rVV10": -145.9, "PBEsol": -140.2, "RPBE": -145.6}, "400 °C": {"r²SCAN": -85.0, "r²SCAN+rVV10": -84.2, "PBEsol": -81.0, "RPBE": -84.0}, "800 °C": {"r²SCAN": -56.0, "r²SCAN+rVV10": -55.5, "PBEsol": -53.5, "RPBE": -55.4}}}, "r²SCAN's lowest form": {"form": "The guest lies 0.86 Å from the nearest site, which is one of Si. Site with no atom of its own within 0.7 Å: Si (0.9 Å from the guest). An atom of Si (2.8 Å from the guest) lies off the sites, or shares one.", "guest's nearest atoms' distances, Å": {"Ti": [2.28, 2.41, 2.41], "Si": [2.77]}, "guest's Bader charge, e": -0.31, "guest's Bader volume, Å³": 15.3, "quanta of the guest's vibrations, meV": [31, 32, 41], "relaxation volume, Å³": 29.1, "strain energy of the fixed cell, eV": 0.29, "atoms around the guest (x y z from it, Å)": "Ti -1.26 0.00 1.89; Ti 1.38 -1.95 0.30; Ti 1.38 1.95 0.30; Si -2.14 0.00 -1.76; Si 0.48 -1.82 -2.29; Si 0.48 1.82 -2.29; Si 3.10 0.00 0.19; Ti -2.11 -2.18 -0.95; Ti -2.11 2.18 -0.95; Ti 2.31 0.00 -2.25; Si 0.41 -1.81 2.72; Si 0.41 1.81 2.72; Si -3.40 0.00 0.20"}}, "at the Si vacancy": {"lone vacancy's formation energy, eV": {"r²SCAN": 2.84, "r²SCAN+rVV10": 2.94, "PBEsol": 3.0, "RPBE": 2.55}, "solution energy, with the making of the vacancy, eV": {"from Ar gas": {"static": {"r²SCAN": 7.24, "r²SCAN+rVV10": 7.14, "PBEsol": 7.03, "RPBE": 7.39}, "with zero-point energies": {"r²SCAN": 7.28, "r²SCAN+rVV10": 7.18, "PBEsol": 7.07, "RPBE": 7.43}}}, "binding energy, eV": {"static": {"r²SCAN": 5.94, "r²SCAN+rVV10": 6.04, "PBEsol": 5.77, "RPBE": 5.38}, "with zero-point energies": {"r²SCAN": 5.95, "r²SCAN+rVV10": 6.05, "PBEsol": 5.78, "RPBE": 5.39}}, "agreement": "r²SCAN, r²SCAN+rVV10, PBEsol and RPBE put the static binding energy from 5.38 to 6.04 eV, a spread of 11% of r²SCAN's value.", "log₁₀ of the vacancies per host atom that would trap half of the guests": {"100 °C": {"r²SCAN": -80.9, "r²SCAN+rVV10": -82.2, "PBEsol": -78.7, "RPBE": -73.3}, "400 °C": {"r²SCAN": -45.2, "r²SCAN+rVV10": -45.9, "PBEsol": -43.9, "RPBE": -40.9}, "800 °C": {"r²SCAN": -28.6, "r²SCAN+rVV10": -29.0, "PBEsol": -27.8, "RPBE": -25.9}}, "in r²SCAN": {"form": "The guest lies 0.71 Å from the nearest site, which is one of Si. Site with no atom of its own within 0.7 Å: Si (0.7 Å from the guest).", "guest's nearest atoms' distances, Å": {"Ti": [2.27, 2.55, 2.55, 2.74, 2.74], "Si": [2.91, 2.91]}, "guest's Bader charge, e": -0.33, "guest's Bader volume, Å³": 15.8, "quanta of the guest's vibrations, meV": [20, 21, 43], "relaxation volume, Å³": 10.6, "strain energy of the fixed cell, eV": 0.04, "atoms around the guest (x y z from it, Å)": "Ti 0.98 0.00 -2.04; Ti -1.61 1.92 -0.45; Ti -1.61 -1.92 -0.45; Ti 1.81 1.89 0.81; Ti 1.81 -1.89 0.81; Si -0.68 1.81 2.17; Si -0.68 -1.81 2.17; Si 3.19 0.00 -0.38; Ti -2.52 0.00 2.09; Si -3.32 0.00 -0.33; Ti 0.75 0.00 3.31; Si -0.67 1.81 -2.87; Si -0.67 -1.81 -2.87"}}, "at the Ti vacancy": {"lone vacancy's formation energy, eV": {"r²SCAN": 3.41, "r²SCAN+rVV10": 3.51, "PBEsol": 3.43, "RPBE": 3.1}, "solution energy, with the making of the vacancy, eV": {"from Ar gas": {"static": {"r²SCAN": 9.27, "r²SCAN+rVV10": 9.17, "PBEsol": 8.82, "RPBE": 9.04}, "with zero-point energies": {"r²SCAN": 9.31, "r²SCAN+rVV10": 9.21, "PBEsol": 8.86, "RPBE": 9.08}}}, "binding energy, eV": {"static": {"r²SCAN": 4.49, "r²SCAN+rVV10": 4.57, "PBEsol": 4.43, "RPBE": 4.27}, "with zero-point energies": {"r²SCAN": 4.5, "r²SCAN+rVV10": 4.58, "PBEsol": 4.44, "RPBE": 4.28}}, "agreement": "r²SCAN, r²SCAN+rVV10, PBEsol and RPBE put the static binding energy from 4.27 to 4.57 eV, a spread of 7% of r²SCAN's value.", "log₁₀ of the vacancies per host atom that would trap half of the guests": {"100 °C": {"r²SCAN": -61.4, "r²SCAN+rVV10": -62.5, "PBEsol": -60.5, "RPBE": -58.3}, "400 °C": {"r²SCAN": -34.3, "r²SCAN+rVV10": -34.9, "PBEsol": -33.8, "RPBE": -32.6}, "800 °C": {"r²SCAN": -21.8, "r²SCAN+rVV10": -22.1, "PBEsol": -21.5, "RPBE": -20.7}}, "in r²SCAN": {"form": "The guest is on a site of Ti, 0.54 Å from its centre.", "guest's nearest atoms' distances, Å": {"Si": [2.51, 2.65, 2.65, 2.91, 2.91, 2.96, 3.07], "Ti": [2.76, 2.76, 3.24, 3.24]}, "guest's Bader charge, e": -0.25, "guest's Bader volume, Å³": 15.6, "quanta of the guest's vibrations, meV": [22, 22, 36], "relaxation volume, Å³": 15.3, "strain energy of the fixed cell, eV": 0.08, "atoms around the guest (x y z from it, Å)": "Si -0.42 0.00 -2.47; Si -1.03 1.89 1.54; Si -1.03 -1.89 1.54; Ti -1.83 1.81 -1.00; Ti -1.83 -1.81 -1.00; Si 2.25 1.81 0.37; Si 2.25 -1.81 0.37; Si -0.44 0.00 2.93; Si 2.87 0.00 -1.08; Ti 1.44 1.83 -2.25; Ti 1.44 -1.83 -2.25; Ti -2.88 0.00 1.57"}}}, "notes_on_the_results": {"doubts": ["The fixed cell holds 0.29 eV of strain with the lowest interstitial, and in a larger one its energy would probably be lower by half of that or more."]}, "run_times": ["a perfect crystal, relaxed in r²SCAN in VASP, 4 runs (2 to 8 atoms): 74 to 1,187 s each on 32 vCPUs (AMD EPYC, Intel Xeon).", "a perfect crystal, relaxed in PBEsol in VASP, 3 runs (2 to 8 atoms): 35 to 664 s each on 32 vCPUs (AMD EPYC).", "a perfect crystal, relaxed in RPBE in VASP, 3 runs (2 to 8 atoms): 33 to 858 s each on 32 vCPUs (AMD EPYC, Intel Xeon).", "a perfect crystal, relaxed in r²SCAN+rVV10 in VASP, 3 runs (2 to 8 atoms): 77 to 810 s each on 32 vCPUs (AMD EPYC, Intel Xeon).", "a reference gas, relaxed in r²SCAN in VASP, with its vibrations (1 atoms): 55 s on 16 vCPUs (AMD EPYC).", "a reference gas, relaxed in PBEsol in VASP, with its vibrations (1 atoms): 25 s on 16 vCPUs (Intel Xeon).", "a reference gas, relaxed in RPBE in VASP, with its vibrations (1 atoms): 31 s on 16 vCPUs (AMD EPYC).", "a reference gas, relaxed in r²SCAN+rVV10 in VASP, with its vibrations (1 atoms): 80 s on 16 vCPUs (Intel Xeon).", "single points in r²SCAN and r²SCAN+rVV10 in VASP, with Bader charges by critic2, and r²SCAN's levels on the fine mesh, 11 runs (95 to 97 atoms): 2,287 to 10,643 s each on 32 vCPUs (AMD EPYC, Intel Xeon).", "a PBEsol single point in VASP, on the coarse mesh, 11 runs (95 to 97 atoms): 423 to 1,125 s each on 16 vCPUs (AMD EPYC, Intel Xeon).", "a RPBE single point in VASP, on the coarse mesh, 11 runs (95 to 97 atoms): 429 to 873 s each on 16 vCPUs (AMD EPYC, Intel Xeon).", "a search for forms and paths with the learned potential PET-MAD-S 1.6, which only proposes structures (97 atoms): 1,439 s on 8 vCPUs (AMD EPYC).", "a search for forms and paths with the learned potential PET-OMat-S 1.0, which only proposes structures (97 atoms): 702 s on 8 vCPUs (AMD EPYC).", "the choice of the next runs, with any further paths from the learned potential PET-MAD-S 1.6, 9 runs: 2 to 213 s each on 4 vCPUs (AMD EPYC, Intel Xeon).", "a r²SCAN single point in VASP, to screen a proposed structure, 100 runs (95 to 97 atoms): 358 to 928 s each on 16 vCPUs (AMD EPYC, Intel Xeon).", "a r²SCAN relaxation in VASP, with the guest's force constants, 8 runs (96 to 97 atoms): 1,514 to 3,861 s each on 32 vCPUs (AMD EPYC, Intel Xeon).", "a r²SCAN search for a saddle in VASP, with the guest's force constants and a descent to its ends, 8 runs (97 atoms): 3,966 to 11,655 s each on 32 vCPUs (AMD EPYC, Intel Xeon).", "PBEsol single points in VASP, with and without spin, 4 runs (96 to 97 atoms): 1,098 to 1,933 s each on 16 vCPUs (AMD EPYC, Intel Xeon).", "a search for single sites' forms with the learned potential PET-MAD-S 1.6, which only proposes structures, 2 runs (95 atoms): 378 to 454 s each on 4 vCPUs (AMD EPYC).", "a search for single sites' forms with the learned potential PET-OMat-S 1.0, which only proposes structures, 2 runs (95 atoms): 264 to 297 s each on 4 vCPUs (AMD EPYC).", "a r²SCAN relaxation in VASP, 2 runs (95 atoms): 628 to 1,103 s each on 32 vCPUs (AMD EPYC, Intel Xeon).", "a search for the guest's forms at a vacancy with the learned potential PET-MAD-S 1.6, which only proposes structures, 4 runs (96 atoms): 183 to 369 s each on 8 vCPUs (AMD EPYC).", "a search for the guest's forms at a vacancy with the learned potential PET-OMat-S 1.0, which only proposes structures, 2 runs (96 atoms): 138 to 142 s each on 8 vCPUs (AMD EPYC)."]}